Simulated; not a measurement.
{"formula": "CaMn8S16", "space_group": "P-3m1", "property": "phonon spectrum", "method": {"name": "harmonic phonons by finite displacements in r²SCAN+rVV10", "program": "The DFT code for the forces and phonopy 4.13 for the interpolation, with our own scripts for the force constants and sums", "known_error": "In our tests on crystals that r²SCAN makes magnetic metals, the highest optical frequency at Γ, without any longitudinal shift, was typically 4% from the measured one and at worst 19% (12 crystals), but it gave a stable ferromagnet (hcp Co) a large imaginary mode in two programs."}, "notes": ["The force constants are from frozen waves at 4 distinct wavevectors, on a superlattice that is at least 13 Å across. The softest waves were calculated again with more k-points.", "The electrons are smeared by 0.15 eV, which weakens any anomaly that comes from the Fermi surface.", "The sums over the modes are given whether or not the crystal survives to each temperature, and leave out anharmonicity, thermal expansion, the electrons' part and the spins' part.", "The k-points can move a metal's low modes far: in our tests a denser mesh raised one by half in one metal, and made a large imaginary one real in another.", "An instability that the Fermi surface causes between the calculated wavevectors could be missed, as could a weak one to a uniform strain.", "The Debye temperature is that of a Debye spectrum with the same mean frequency, and can lie far from the usual one, which rests on the sound waves.", "The dispersion's lines are in the reciprocal axes of the conventional cell, and run from Γ up to the wave that doubles the primitive cell. A point with * is interpolated, which is least sure for the lowest branches, and can make a real mode imaginary.", "The remaining notes are on the crystal's structure and ground state.", "Without a U, r²SCAN+rVV10 can turn an insulating sulfide or selenide with moments into a metal, as r²SCAN did GaV₄S₈ in our tests, though most such metals had no gap in HSE06 either.", "r²SCAN+rVV10 can give a metal moments that are too large, or that the real one lacks, and can choose the wrong order."], "caution": "The crystal's structure or ground state is in some doubt; see the notes after the results.", "structure": {"cell": {"a": 6.796, "c": 12.05}, "sites": [["Ca", "1a", 0, 0, 0], ["Mn", "2c", 0, 0, 0.2785], ["Mn", "6i", 0.4977, 0.5023, 0.2754], ["S", "2d", "1/3", "2/3", 0.1643], ["S", "2d", "1/3", "2/3", 0.6183], ["S", "6i", 0.1669, 0.8331, 0.3846], ["S", "6i", 0.167, 0.833, 0.8353]], "relaxed_in": "r²SCAN+rVV10", "starting_structure": "a guess, made by putting other elements into another crystal's structure, and relaxing or resizing it with learned potentials"}, "values": {"has_imaginary_modes": false, "highest_frequency_cm-1": 379, "optical_frequencies_at_gamma_cm-1": [40, 40, 69, 114, 114, 137, 137, 141, 141, 142, 142, 142, 146, 146, 149, 157, 157, 191, 195, 195, 197, 197, 200, 204, 206, 208, 210, 210, 210, 210, 223, 223, 224, 224, 225, 225, 225, 236, 236, 246, 253, 254, 254, 256, 256, 256, 271, 277, 277, 279, 283, 283, 292, 292, 295, 295, 296, 306, 308, 308, 314, 314, 324, 331, 346, 346, 347, 347, 350, 350, 372, 379], "frequencies_at_zone_boundary_cm-1": {"A": [27, 27, 28, 28, 46, 50, 113, 113, 139, 139, 141, 141, 142, 142, 142, 149, 149, 149, 153, 153, 190, 194, 194, 198, 198, 200, 204, 206, 209, 211, 211, 211, 211, 222, 222, 225, 225, 227, 227, 227, 231, 231, 247, 250, 250, 252, 254, 258, 258, 272, 278, 280, 280, 281, 281, 291, 291, 295, 295, 301, 302, 309, 309, 313, 313, 324, 329, 346, 346, 347, 347, 348, 351, 376, 379], "M": [59, 74, 74, 88, 93, 94, 100, 107, 116, 124, 133, 136, 142, 142, 147, 147, 151, 161, 173, 174, 176, 177, 178, 178, 187, 191, 210, 212, 213, 221, 225, 226, 227, 229, 231, 233, 239, 240, 240, 240, 246, 249, 250, 251, 252, 254, 254, 258, 267, 269, 278, 281, 282, 284, 287, 300, 300, 303, 308, 313, 314, 319, 319, 324, 325, 326, 326, 331, 331, 332, 333, 352, 353, 356, 361], "L": [63, 68, 81, 85, 90, 95, 99, 103, 115, 127, 133, 135, 142, 146, 147, 151, 153, 154, 173, 174, 175, 176, 182, 184, 185, 187, 209, 212, 213, 223, 224, 226, 230, 230, 230, 231, 235, 240, 240, 243, 243, 245, 250, 251, 254, 257, 258, 260, 262, 270, 278, 280, 283, 285, 287, 300, 301, 303, 308, 313, 313, 317, 321, 323, 325, 326, 329, 330, 332, 333, 334, 350, 350, 357, 362]}, "dispersion_cm-1": {"(ζ, 0, 0)": {"ζ = 0": [0, 0, 0, 40, 40, 69, 114, 114, 137, 137, 141, 141, 141, 142, 143, 146, 146, 149, 157, 157, 191, 195, 195, 197, 197, 200, 204, 206, 208, 210, 210, 210, 210, 223, 223, 224, 224, 225, 225, 225, 236, 236, 246, 253, 254, 254, 256, 256, 256, 271, 277, 277, 279, 283, 283, 292, 292, 295, 295, 296, 306, 308, 308, 314, 314, 324, 331, 346, 346, 347, 347, 350, 350, 372, 379], "ζ = 1/4*": [36, 52, 61, 70, 87, 96, 105, 107, 124, 125, 129, 133, 137, 140, 143, 148, 157, 157, 160, 164, 171, 184, 188, 189, 193, 196, 208, 209, 211, 217, 220, 220, 222, 224, 226, 230, 231, 233, 234, 235, 237, 245, 246, 247, 252, 252, 253, 264, 268, 273, 274, 277, 281, 289, 292, 298, 299, 299, 300, 305, 306, 306, 309, 313, 315, 325, 333, 339, 342, 342, 343, 352, 354, 362, 369], "ζ = 1/2": [59, 74, 74, 88, 93, 94, 100, 107, 116, 124, 133, 136, 142, 142, 147, 147, 151, 161, 173, 174, 176, 177, 178, 178, 187, 191, 210, 212, 213, 221, 225, 226, 227, 229, 231, 233, 239, 240, 240, 240, 246, 249, 250, 251, 252, 254, 254, 258, 267, 269, 278, 281, 282, 284, 287, 300, 300, 303, 308, 313, 314, 319, 319, 324, 325, 326, 326, 331, 331, 332, 333, 352, 353, 356, 361]}, "(ζ, ζ, 0)": {"ζ = 0": [0, 0, 0, 40, 40, 69, 114, 114, 137, 137, 141, 141, 141, 142, 143, 146, 146, 149, 157, 157, 191, 195, 195, 197, 197, 200, 204, 206, 208, 210, 210, 210, 210, 223, 223, 224, 224, 225, 225, 225, 236, 236, 246, 253, 254, 254, 256, 256, 256, 271, 277, 277, 279, 283, 283, 292, 292, 295, 295, 296, 306, 308, 308, 314, 314, 324, 331, 346, 346, 347, 347, 350, 350, 372, 379], "ζ = 1/3*": [74, 74, 84, 90, 90, 94, 117, 117, 123, 125, 130, 130, 143, 144, 144, 150, 150, 150, 151, 157, 157, 172, 192, 192, 198, 198, 210, 213, 218, 226, 226, 227, 227, 233, 235, 235, 239, 240, 240, 246, 246, 246, 246, 250, 250, 255, 255, 257, 257, 263, 276, 291, 292, 292, 292, 295, 297, 297, 304, 316, 316, 320, 320, 331, 334, 334, 334, 334, 336, 336, 337, 337, 343, 343, 352], "ζ = 1/2": [59, 74, 74, 88, 93, 94, 100, 107, 116, 124, 133, 136, 142, 142, 147, 147, 151, 161, 173, 174, 176, 177, 178, 178, 187, 191, 210, 212, 213, 221, 225, 226, 227, 229, 231, 233, 239, 240, 240, 240, 246, 249, 250, 251, 252, 254, 254, 258, 267, 269, 278, 281, 282, 284, 287, 300, 300, 303, 308, 313, 314, 319, 319, 324, 325, 326, 326, 331, 331, 332, 333, 352, 353, 356, 361]}, "(0, 0, ζ)": {"ζ = 0": [0, 0, 0, 40, 40, 69, 114, 114, 137, 137, 141, 141, 141, 142, 143, 146, 146, 149, 157, 157, 191, 195, 195, 197, 197, 200, 204, 206, 208, 210, 210, 210, 210, 223, 223, 224, 224, 225, 225, 225, 236, 236, 246, 253, 254, 254, 256, 256, 256, 271, 277, 277, 279, 283, 283, 292, 292, 295, 295, 296, 306, 308, 308, 314, 314, 324, 331, 346, 346, 347, 347, 350, 350, 372, 379], "ζ = 1/4*": [15, 15, 26, 37, 37, 64, 113, 113, 138, 138, 141, 141, 141, 142, 142, 147, 147, 149, 156, 156, 190, 195, 195, 198, 198, 200, 204, 206, 209, 210, 210, 211, 211, 222, 222, 225, 225, 226, 226, 226, 234, 234, 246, 251, 251, 253, 255, 257, 257, 271, 278, 278, 278, 283, 283, 292, 292, 295, 295, 298, 305, 309, 309, 313, 313, 325, 329, 346, 346, 347, 347, 349, 351, 374, 379], "ζ = 1/2": [27, 27, 28, 28, 46, 50, 113, 113, 139, 139, 141, 141, 142, 142, 142, 149, 149, 149, 153, 153, 190, 194, 194, 198, 198, 200, 204, 206, 209, 211, 211, 211, 211, 222, 222, 225, 225, 227, 227, 227, 231, 231, 247, 250, 250, 252, 254, 258, 258, 272, 278, 280, 280, 281, 281, 291, 291, 295, 295, 301, 302, 309, 309, 313, 313, 324, 329, 346, 346, 347, 347, 348, 351, 376, 379]}}, "density_of_states": {"bin_width_cm-1": 20, "percent_of_modes": [0, 0, 2, 2, 3, 4, 6, 7, 4, 5, 6, 13, 11, 5, 8, 10, 7, 6, 1]}, "mean_frequency_cm-1": 228, "mean_frequency_by_element_cm-1": {"Ca": 168, "Mn": 221, "S": 236}, "debye_temperature_of_the_mean_frequency_K": 438, "widest_gap_cm-1": 0, "zero_point_energy_meV_per_atom": 42.4, "vibrational_free_energy_meV_per_atom": {"50 K": 42, "100 K": 40, "200 K": 27, "298 K": 5, "600 K": -105, "1000 K": -309}, "vibrational_entropy_J_per_K_mol_atoms": {"50 K": 1.6, "100 K": 6.6, "200 K": 17.6, "298 K": 26.1, "600 K": 42.5, "1000 K": 55.0}, "isochoric_heat_capacity_J_per_K_mol_atoms": {"50 K": 3.7, "100 K": 11.5, "200 K": 19.7, "298 K": 22.3, "600 K": 24.3, "1000 K": 24.7}, "isochoric_specific_heat_at_298_K_J_per_g_K": 0.563, "mean_on_site_force_constant_N_per_m": {"Ca": 78, "Mn": 187, "S": 115}, "rms_displacement_along_one_axis_at_298_K_Å": {"Ca": 0.111, "Mn": 0.087, "S": 0.095}, "rms_displacement_along_one_axis_at_0_K_Å": {"Ca": 0.055, "Mn": 0.043, "S": 0.052}, "rms_displacement_by_axis_at_298_K_Å": {"Ca": {"c": 0.089, "perpendicular to c": 0.12}, "Mn": {"c": 0.103, "perpendicular to c": 0.078}, "S": {"c": 0.103, "perpendicular to c": 0.09}}}, "ground_state": {"method": "r²SCAN+rVV10", "program": "dft", "energy_above_hull_meV_per_atom": 34, "magnetic_order": "ferromagnetic", "kind_of_order_is_decided_in_this_method": false}, "notes_on_the_results": {"notes": ["The zone's boundary is listed only where a wave doubles the cell. The softest mode there has 53% of its kinetic energy on S and 47% on Mn, and moves the atoms mostly perpendicular to c.", "The spectrum has no gap wider than 6 cm⁻¹.", "The forces are those of its calculated ferromagnetic order at 0 K.", "The remaining notes are on the crystal's structure and ground state.", "The magnetic order is undecided, since the lowest states are too close to rank with confidence."]}, "run_times": {"this_property": ["r²SCAN+rVV10 single point, 90 runs (spin-polarised): from 24 s (25 atoms, 144 k-points) to 9.6 min (50 atoms, 192 k-points) on 16 vCPUs, summing to 5.0 h.", "phonopy, phonon spectrum and thermal properties from given force constants (25 atoms): 2 s on 4 vCPUs (AMD EPYC).", "phonopy, phonon density of states from given force constants (25 atoms): 2 s on 4 vCPUs (AMD EPYC).", "phonopy, phonon dispersion from given force constants (25 atoms): 1 s on 4 vCPUs (AMD EPYC).", "Together these used 80 vCPU-hours."]}}